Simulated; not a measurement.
{"material": "P4₂/nmc HfO₂(100) on Pm-3m KHgF₃(110)", "family": "junctions of semiconductors and insulators", "design": {"substrate": "KHgF3", "film": "HfO2 P4_2/nmc", "fit": 1}, "method": "One abrupt interface between two stoichiometric slabs in vacuum, at 0 K, with the film strained to the substrate. Indices are on the axes of each space group's standard setting. Each crystal was relaxed beforehand in r²SCAN+rVV10 in VASP. The learned potential PET-MAD ranked its faces and endings, and with D3 chose the arrangement, and but for magnetic metals and some other magnets set the film's thinning and inner displacements and each slab's far face, which DFT holds as they are. r²SCAN+rVV10 in our DFT code (PAW, 480 eV, dipole correction) relaxed up to 6 Å on each side of the interface, and the same atoms of each slab alone, for up to three pairs of endings. The values are those of the pair with the highest work of separation less the cost of its two cuts, which is the potential's less what the bare slabs gain in DFT. Band edges are those of the unstrained bulk crystals in HSE06, plus any spin–orbit shift from r²SCAN in VASP, lined up by the atoms' potentials in each slab's middle, and followed to the interface along any field there.", "check_against_measurements": {"summary": "The valence offsets were compared with published measurements on 103 pairs, whatever face was measured, and the conduction offsets on 40, many of them derived from measured gaps. They were 0.91 and 0.93 eV off (root mean square). Half of the valence offsets were within 0.38 eV, but 19 missed by over 1 eV, and the worst by 3.9 eV. Sorted afterwards, those with a face that is said to be made neutral by a partly filled plane, or with a warning of a field, did no better than predicting no change, and those with a gap of over 6 eV were about 1.2 eV off. The work and the dipole are unchecked. About a fifth of the library was added after this comparison: most of its magnets, ordered alloys and semimetals, every crystal of over 24 atoms, and those with Pr, Nd or a noble gas.", "properties": {"valence offset": {"bar": "missed, with a mean error in a change of 0.92 eV, against a bar of 0.35 and 1.76 for predicting no change", "least_change_taken_as_resolved": "0.95 eV"}, "conduction offset": {"bar": "missed, with a mean error in a change of 0.70 eV, against a bar of 0.35 and 1.42 for predicting no change", "least_change_taken_as_resolved": "0.95 eV"}}}, "warnings": ["Nothing tests how far the two crystals would react in time, or whether this interface could be grown. Other faces, endings or oxygen contents can give very different values."], "caution": "Some of these results are doubtful; see the notes after them.", "substrate": {"formula": "KHgF3", "space_group": "Pm-3m", "lattice_lengths_A": [4.51, 4.51, 4.51], "face": "(110)", "cells_in_the_ending": 1, "outer_planes_before_relaxing": "F, KHgF at 1.6 Å (the cut goes through a plane of F₂, and leaves it partly filled, with F)", "on_the_relaxed_bare_face": "each element's outermost atom lies at a depth of 0.0 Å for F, 1.0 Å for K and 1.1 Å for Hg", "hse06_gap_eV": 2.17, "r2scan_rvv10_gap_without_spin_orbit_coupling_eV": 1.03, "spin_orbit_coupling_included": true, "bare_ionisation_energy_eV": 7.06, "bare_electron_affinity_eV": 4.89}, "film": {"formula": "HfO2", "space_group": "P4_2/nmc", "lattice_lengths_A": [3.564, 3.564, 5.152], "face": "(100)", "cells_in_the_ending": 1, "outer_planes_before_relaxing": "HfO₂, HfO₂ at 1.8 Å", "on_the_relaxed_bare_face": "each element's outermost atom lies at a depth of 0.0 Å for O and 0.3 Å for Hf", "note": "The lattice lengths are the unstrained crystal's, and the bare levels the strained film's.", "hse06_gap_eV": 6.3, "r2scan_rvv10_gap_without_spin_orbit_coupling_eV": 5.16, "spin_orbit_coupling_included": true, "bare_ionisation_energy_eV": 7.01, "bare_electron_affinity_eV": 0.71}, "fit": "3 cells of HfO₂(100) on 2 of KHgF₃(110), with [011] along [1-10], in 57.5 Å² and 169 atoms; the film is strained by +3.3% and +1.1% in the plane and −1.9% along its normal", "values": {"valence_offset_eV": -0.56, "conduction_offset_eV": 3.57, "work_of_separation_J_per_m2": 1.93, "shortest_distance_across_A": 2.0, "interface_dipole_eV": -0.61, "alignment": "straddling (type I), with the lower conduction edge in KHgF₃ and the higher valence edge in KHgF₃"}, "standard_errors": {}, "definitions": {"valence_offset_eV": "The film's valence edge less the substrate's.", "conduction_offset_eV": "The film's conduction edge less the substrate's.", "work_of_separation_J_per_m2": "The energy to part the interface into two relaxed slabs, with the film still strained.", "shortest_distance_across_A": "The shortest distance between an atom of the substrate and one of the film.", "interface_dipole_eV": "How far joining raises the film's levels against the substrate's, from where a common vacuum level puts them."}, "search": ["the learned potential PET-MAD, with D3's dispersion, relaxed 32 placings, and has a work of separation of 1.99 J/m² for this one", "KHgF₃ ends, before relaxing and in one cell of its face, in F, KHgF at 1.6 Å (the cut goes through a plane of F₂, and leaves it partly filled, with F)", "HfO₂ ends, before relaxing and in one cell of its face, in HfO₂, HfO₂ at 1.8 Å"], "other_endings": [], "bonding": "shortest distance across 2.00 Å (Hf–F, the film's atom first); contacts within 1.17 times their covalent radii and 0.7 Å of both atoms' shortest: Hf–F 5.2 per nm² at 2.00–2.08 Å, O–Hg 3.5 per nm² at 2.08–2.13 Å, O–K 3.5 per nm² at 2.91–3.12 Å", "structure": {"cell_A": [[0.0, 6.378, 0.0], [-9.02, 0.0, 0.0], [0.0, 0.0, 53.76]], "symbols": "F K Hg F F F K Hg F F F K Hg F F F K Hg F F F K Hg F F F K Hg F F F K Hg F F F K Hg F F F K Hg F F F K Hg F F F K Hg F F F K Hg F F F K Hg F F F K Hg F F Hf O O Hf O O Hf O O Hf O O Hf O O Hf O O Hf O O Hf O O Hf O O Hf O O Hf O O Hf O O Hf O O Hf O O Hf O O Hf O O Hf O O Hf O O Hf O O Hf O O Hf O O Hf O O Hf O O Hf O O Hf O O Hf O O Hf O O Hf O O Hf O O Hf O O Hf O O Hf O O Hf O O", "substrate_atoms": 70, "positions_from_the_learned_potential_A": [[-2.28, 4.52, 6.96], [-4.53, 5.49, 8.19], [-2.28, 2.75, 8.05], [-4.54, 2.79, 8.75], [-2.28, 0.73, 8.66], [-2.3, 4.4, 9.86], [-4.53, 3.28, 11.32], [-2.27, 0.02, 10.91], [-4.52, 0.14, 11.15], [-2.26, 4.78, 12.57], [-2.26, 1.59, 12.57], [-4.51, 0.0, 14.16], [-2.26, 3.19, 14.16], [-4.51, 3.19, 14.16], [-2.26, 1.59, 15.76], [-2.26, 4.78, 15.76], [-4.51, 3.19, 17.35], [-2.26, 0.0, 17.35], [-4.51, 0.0, 17.35], [-2.26, 4.78, 18.95], [-2.26, 1.59, 18.95], [-4.51, 0.0, 20.54], [-2.26, 3.19, 20.54], [-4.51, 3.19, 20.54], [-2.26, 1.59, 22.14], [-2.26, 4.78, 22.14], [-4.68, 3.28, 23.38], [-2.23, 6.31, 23.73], [-4.53, 0.07, 23.42], [-2.65, 4.26, 24.99], [-1.95, 1.34, 25.44], [-4.4, 6.22, 26.02], [-2.72, 2.97, 26.87], [-4.68, 2.43, 25.92], [-2.52, 5.54, 27.47], [-6.79, 4.52, 6.96], [-0.02, 5.49, 8.19], [-6.79, 2.75, 8.05], [-0.03, 2.79, 8.75], [-6.79, 0.73, 8.66], [-6.81, 4.4, 9.86], [-0.02, 3.28, 11.32], [-6.78, 0.02, 10.91], [-0.01, 0.14, 11.15], [-6.77, 4.78, 12.57], [-6.77, 1.59, 12.57], [0.0, 0.0, 14.16], [-6.77, 3.19, 14.16], [0.0, 3.19, 14.16], [-6.77, 1.59, 15.76], [-6.77, 4.78, 15.76], [0.0, 3.19, 17.35], [-6.77, 0.0, 17.35], [0.0, 0.0, 17.35], [-6.77, 4.78, 18.95], [-6.77, 1.59, 18.95], [0.0, 0.0, 20.54], [-6.77, 3.19, 20.54], [0.0, 3.19, 20.54], [-6.77, 1.59, 22.14], [-6.77, 4.78, 22.14], [-0.34, 3.18, 23.68], [-6.85, 0.07, 23.76], [-0.02, 5.79, 24.07], [-6.4, 4.76, 25.23], [-7.47, 1.89, 25.11], [-9.0, 0.09, 26.71], [-6.65, 3.17, 26.83], [-0.2, 3.0, 27.25], [-6.39, 0.56, 27.35], [-6.21, 0.69, 46.48], [-8.35, 0.85, 46.8], [-6.94, 2.82, 46.76], [-0.16, 6.05, 45.26], [-7.0, 5.94, 45.0], [-5.45, 1.73, 44.97], [-5.99, 1.03, 43.08], [-8.0, 1.37, 43.06], [-6.48, 3.45, 43.24], [-8.93, 0.03, 41.44], [-6.85, 6.16, 41.44], [-5.33, 1.92, 41.44], [-5.94, 1.06, 39.69], [-8.02, 1.31, 39.69], [-6.52, 3.42, 39.69], [-8.93, 0.03, 37.94], [-6.85, 6.16, 37.94], [-5.33, 1.92, 37.94], [-5.94, 1.06, 36.2], [-8.02, 1.31, 36.2], [-6.52, 3.42, 36.2], [-8.93, 0.03, 34.45], [-6.85, 6.16, 34.45], [-5.33, 1.92, 34.45], [-5.94, 1.11, 32.73], [-8.04, 1.33, 32.66], [-6.33, 3.4, 32.7], [-0.01, 0.07, 30.86], [-6.88, 5.98, 30.92], [-5.55, 1.94, 30.76], [-6.02, 0.57, 29.31], [-8.11, 1.18, 29.33], [-7.08, 3.55, 28.85], [-0.2, 2.82, 46.48], [-2.33, 2.98, 46.8], [-0.92, 4.94, 46.76], [-3.16, 1.8, 45.26], [-0.99, 1.69, 45.0], [-8.46, 3.86, 44.97], [-9.0, 3.15, 43.08], [-1.98, 3.49, 43.06], [-0.47, 5.58, 43.24], [-2.91, 2.16, 41.44], [-0.84, 1.91, 41.44], [-8.34, 4.05, 41.44], [-8.95, 3.19, 39.69], [-2.01, 3.44, 39.69], [-0.51, 5.55, 39.69], [-2.91, 2.16, 37.94], [-0.84, 1.91, 37.94], [-8.34, 4.05, 37.94], [-8.95, 3.19, 36.2], [-2.01, 3.44, 36.2], [-0.51, 5.55, 36.2], [-2.91, 2.16, 34.45], [-0.84, 1.91, 34.45], [-8.34, 4.05, 34.45], [-9.01, 3.2, 32.76], [-1.97, 3.48, 32.89], [-0.4, 5.51, 32.66], [-3.12, 1.99, 30.71], [-1.02, 1.96, 30.86], [-8.17, 3.74, 31.01], [-0.07, 3.11, 29.31], [-2.33, 3.2, 28.98], [-0.72, 5.16, 29.47], [-3.21, 4.94, 46.48], [-5.34, 5.1, 46.8], [-3.93, 0.69, 46.76], [-6.17, 3.92, 45.26], [-4.0, 3.82, 45.0], [-2.45, 5.98, 44.97], [-2.99, 5.28, 43.08], [-4.99, 5.62, 43.06], [-3.47, 1.32, 43.24], [-5.92, 4.29, 41.44], [-3.84, 4.03, 41.44], [-2.33, 6.18, 41.44], [-2.94, 5.31, 39.69], [-5.01, 5.56, 39.69], [-3.52, 1.29, 39.69], [-5.92, 4.29, 37.94], [-3.84, 4.03, 37.94], [-2.33, 6.18, 37.94], [-2.94, 5.31, 36.2], [-5.01, 5.56, 36.2], [-3.52, 1.29, 36.2], [-5.92, 4.29, 34.45], [-3.84, 4.03, 34.45], [-2.33, 6.18, 34.45], [-3.0, 5.23, 32.76], [-4.97, 5.67, 32.82], [-3.66, 1.5, 32.63], [-6.1, 4.02, 30.7], [-3.8, 3.96, 31.01], [-2.4, 6.24, 31.05], [-3.0, 5.22, 29.41], [-5.09, 5.12, 29.18], [-3.86, 0.89, 29.18]], "relaxed_positions_A": [[-2.28, 4.52, 6.96], [-4.53, 5.49, 8.19], [-2.28, 2.75, 8.05], [-4.54, 2.79, 8.75], [-2.28, 0.73, 8.66], [-2.3, 4.4, 9.86], [-4.53, 3.28, 11.32], [-2.27, 0.02, 10.91], [-4.52, 0.14, 11.15], [-2.26, 4.78, 12.57], [-2.26, 1.59, 12.57], [-4.51, 0.0, 14.16], [-2.26, 3.19, 14.16], [-4.51, 3.19, 14.16], [-2.26, 1.59, 15.76], [-2.26, 4.78, 15.76], [-4.51, 3.19, 17.35], [-2.26, 0.0, 17.35], [-4.51, 0.0, 17.35], [-2.26, 4.78, 18.95], [-2.26, 1.59, 18.95], [-4.51, 0.0, 20.54], [-2.26, 3.19, 20.54], [-4.51, 3.19, 20.54], [-2.26, 1.59, 22.14], [-2.26, 4.78, 22.14], [-4.7, 3.29, 23.38], [-2.25, 6.3, 23.73], [-4.53, 0.06, 23.4], [-2.66, 4.25, 24.95], [-1.94, 1.36, 25.39], [-4.4, 6.21, 26.02], [-2.74, 2.97, 26.85], [-4.68, 2.41, 25.85], [-2.51, 5.51, 27.45], [-6.79, 4.52, 6.96], [-0.02, 5.49, 8.19], [-6.79, 2.75, 8.05], [-0.03, 2.79, 8.75], [-6.79, 0.73, 8.66], [-6.81, 4.4, 9.86], [-0.02, 3.28, 11.32], [-6.78, 0.02, 10.91], [-0.01, 0.14, 11.15], [-6.77, 4.78, 12.57], [-6.77, 1.59, 12.57], [0.0, 0.0, 14.16], [-6.77, 3.19, 14.16], [0.0, 3.19, 14.16], [-6.77, 1.59, 15.76], [-6.77, 4.78, 15.76], [0.0, 3.19, 17.35], [-6.77, 0.0, 17.35], [0.0, 0.0, 17.35], [-6.77, 4.78, 18.95], [-6.77, 1.59, 18.95], [0.0, 0.0, 20.54], [-6.77, 3.19, 20.54], [0.0, 3.19, 20.54], [-6.77, 1.59, 22.14], [-6.77, 4.78, 22.14], [-0.34, 3.18, 23.73], [-6.85, 0.07, 23.77], [-0.03, 5.82, 24.05], [-6.37, 4.74, 25.16], [-7.44, 1.9, 25.06], [-9.02, 0.1, 26.74], [-6.62, 3.17, 26.82], [-0.2, 3.01, 27.21], [-6.39, 0.56, 27.32], [-6.2, 0.7, 46.45], [-8.34, 0.86, 46.76], [-6.93, 2.82, 46.72], [-0.15, 6.06, 45.22], [-6.99, 5.95, 44.96], [-5.44, 1.74, 44.93], [-5.98, 1.03, 43.04], [-7.99, 1.37, 43.02], [-6.47, 3.46, 43.2], [-8.92, 0.04, 41.4], [-6.84, 6.17, 41.4], [-5.33, 1.93, 41.4], [-5.94, 1.07, 39.65], [-8.01, 1.32, 39.65], [-6.51, 3.43, 39.65], [-8.92, 0.04, 37.91], [-6.84, 6.17, 37.91], [-5.33, 1.93, 37.91], [-5.94, 1.07, 36.16], [-8.01, 1.32, 36.16], [-6.51, 3.43, 36.16], [-8.92, 0.04, 34.41], [-6.84, 6.17, 34.41], [-5.33, 1.93, 34.41], [-5.94, 1.11, 32.7], [-8.05, 1.33, 32.62], [-6.32, 3.39, 32.66], [-0.02, 0.11, 30.84], [-6.89, 5.98, 30.89], [-5.54, 1.94, 30.71], [-6.03, 0.57, 29.29], [-8.12, 1.18, 29.29], [-7.09, 3.58, 28.8], [-0.19, 2.83, 46.45], [-2.33, 2.98, 46.76], [-0.91, 4.95, 46.72], [-3.16, 1.8, 45.22], [-0.98, 1.7, 44.96], [-8.45, 3.86, 44.93], [-8.99, 3.16, 43.04], [-1.97, 3.5, 43.02], [-0.46, 5.58, 43.2], [-2.9, 2.17, 41.4], [-0.83, 1.91, 41.4], [-8.33, 4.06, 41.4], [-8.94, 3.19, 39.65], [-2.0, 3.44, 39.65], [-0.5, 5.55, 39.65], [-2.9, 2.17, 37.91], [-0.83, 1.91, 37.91], [-8.33, 4.06, 37.91], [-8.94, 3.19, 36.16], [-2.0, 3.44, 36.16], [-0.5, 5.55, 36.16], [-2.9, 2.17, 34.41], [-0.83, 1.91, 34.41], [-8.33, 4.06, 34.41], [-9.01, 3.21, 32.73], [-1.97, 3.48, 32.86], [-0.4, 5.5, 32.62], [-3.13, 1.99, 30.68], [-1.03, 1.99, 30.83], [-8.14, 3.7, 30.97], [-0.08, 3.12, 29.28], [-2.34, 3.19, 28.93], [-0.72, 5.15, 29.47], [-3.2, 4.95, 46.45], [-5.33, 5.11, 46.76], [-3.92, 0.7, 46.72], [-6.16, 3.93, 45.22], [-3.99, 3.82, 44.96], [-2.44, 5.99, 44.93], [-2.98, 5.29, 43.04], [-4.98, 5.62, 43.02], [-3.46, 1.33, 43.2], [-5.91, 4.29, 41.4], [-3.83, 4.04, 41.4], [-2.32, 6.18, 41.4], [-2.93, 5.32, 39.65], [-5.0, 5.57, 39.65], [-3.51, 1.3, 39.65], [-5.91, 4.29, 37.91], [-3.83, 4.04, 37.91], [-2.32, 6.18, 37.91], [-2.93, 5.32, 36.16], [-5.0, 5.57, 36.16], [-3.51, 1.3, 36.16], [-5.91, 4.29, 34.41], [-3.83, 4.04, 34.41], [-2.32, 6.18, 34.41], [-2.99, 5.23, 32.74], [-4.97, 5.66, 32.76], [-3.67, 1.51, 32.59], [-6.09, 4.02, 30.69], [-3.77, 3.97, 30.98], [-2.39, 6.27, 31.03], [-3.0, 5.23, 29.4], [-5.09, 5.12, 29.16], [-3.85, 0.88, 29.13]], "largest_force_eV_per_A": 0.022}, "notes_on_the_results": {"warnings": ["KHgF₃'s bare levels, and so the dipole, are those of its partly filled plane, and may be far from a real surface's. So may the line-up, where the crystals hardly bond.", "The joined cell has rearranged, moving an atom of F in KHgF₃ by 2.5 Å, and another search could end elsewhere.", "Alone, the slab of KHgF₃ has rearranged, moving an atom of F by 1.3 Å, much as in the joined cell. Its bare levels are that slab's, and the work is measured against it.", "In the joined cell, through much of the slab of KHgF₃, some distances between neighbours have changed by about 0.4 Å beyond any strain, so it may no longer have the structure that is named."]}, "run_times": ["structure search with the learned potential PET-MAD and D3 (169 atoms): 667 s on 16 vCPUs (AMD EPYC).", "r²SCAN+rVV10 potentials and edges of a bulk crystal in our DFT code, 2 runs (5 to 6 atoms): 4 s each on 16 vCPUs (AMD EPYC).", "HSE06 band edges of a bulk crystal in our DFT code, 2 runs (5 to 6 atoms): 7 to 11 s each on 16 vCPUs (AMD EPYC, Intel Xeon).", "r²SCAN+rVV10 relaxation of a slab in our DFT code, 3 runs (70 to 169 atoms): 75 to 715 s each on 16 vCPUs (AMD EPYC, Intel Xeon).", "r²SCAN+rVV10 single point of a slab in our DFT code, 3 runs (70 to 169 atoms): 88 to 278 s each on 16 vCPUs (AMD EPYC, Intel Xeon)."]}